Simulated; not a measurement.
{"material": "P3₁21 Te(10-10) on Fm-3m PbSe(110)", "family": "junctions of semiconductors and insulators", "design": {"substrate": "PbSe", "film": "Te", "fit": 1}, "method": "One abrupt interface between two stoichiometric slabs in vacuum, at 0 K, with the film strained to the substrate. Indices are on the axes of each space group's standard setting. Each crystal was relaxed beforehand in r²SCAN+rVV10 in VASP. The learned potential PET-MAD ranked its faces and endings, and with D3 chose the arrangement, and but for magnetic metals and some other magnets set the film's thinning and inner displacements and each slab's far face, which DFT holds as they are. r²SCAN+rVV10 in our DFT code (PAW, 480 eV, dipole correction) relaxed up to 6 Å on each side of the interface, and the same atoms of each slab alone, for up to three pairs of endings. The values are those of the pair with the highest work of separation less the cost of its two cuts, which is the potential's less what the bare slabs gain in DFT. Band edges are those of the unstrained bulk crystals in HSE06, plus any spin–orbit shift, lined up by the atoms' potentials in each slab's middle, and followed to the interface along any field there. The spin–orbit shifts of PbSe and Te are HSE06's own, on that build. They're how far the whole zone's edges move, against the mean potential, when the coupling is turned on.", "check_against_measurements": {"summary": "The valence offsets were compared with published measurements on 103 pairs, whatever face was measured, and the conduction offsets on 40, many of them derived from measured gaps. They were 0.91 and 0.93 eV off (root mean square). Half of the valence offsets were within 0.38 eV, but 19 missed by over 1 eV, and the worst by 3.9 eV. Sorted afterwards, those with a face that is said to be made neutral by a partly filled plane, or with a warning of a field, did no better than predicting no change, and those with a gap of over 6 eV were about 1.2 eV off. The work and the dipole are unchecked. About a fifth of the library was added after this comparison: most of its magnets, ordered alloys and semimetals, every crystal of over 24 atoms, and those with Pr, Nd or a noble gas.", "properties": {"valence offset": {"bar": "missed, with a mean error in a change of 0.92 eV, against a bar of 0.35 and 1.76 for predicting no change", "least_change_taken_as_resolved": "0.95 eV"}, "conduction offset": {"bar": "missed, with a mean error in a change of 0.70 eV, against a bar of 0.35 and 1.42 for predicting no change", "least_change_taken_as_resolved": "0.95 eV"}}}, "known_limit": "Our DFT code often warns that a k-mesh, which is shifted off Γ, lacks the crystal's symmetry. For 107 bulk crystals with that warning, the HSE06 gaps were within 0.1 eV of VASP's. Its effect on the slabs is untested.", "warnings": ["Nothing tests how far the two crystals would react in time, or whether this interface could be grown. Other faces, endings or oxygen contents can give very different values."], "caution": "Some of these results are doubtful; see the notes after them.", "substrate": {"formula": "PbSe", "space_group": "Fm-3m", "lattice_lengths_A": [6.145, 6.145, 6.145], "face": "(110)", "cells_in_the_ending": 1, "outer_planes_before_relaxing": "PbSe, PbSe at 2.2 Å", "on_the_relaxed_bare_face": "each element's outermost atom lies at a depth of 0.0 Å for Se and 0.1 Å for Pb", "hse06_gap_eV": 0.15, "r2scan_rvv10_gap_without_spin_orbit_coupling_eV": 0.57, "spin_orbit_coupling_included": true, "bare_ionisation_energy_eV": 4.69, "bare_electron_affinity_eV": 4.53}, "film": {"formula": "Te", "space_group": "P3_121", "lattice_lengths_A": [4.467, 4.467, 5.95], "face": "(10-10)", "cells_in_the_ending": 1, "outer_planes_before_relaxing": "Te, Te at 1.0 Å, Te at 2.1 Å", "note": "The lattice lengths are the unstrained crystal's, and the bare levels the strained film's.", "hse06_gap_eV": 0.36, "r2scan_rvv10_gap_without_spin_orbit_coupling_eV": 0.34, "spin_orbit_coupling_included": true, "bare_ionisation_energy_eV": 4.69, "bare_electron_affinity_eV": 4.33}, "fit": "1 cell of Te(10-10) on 1 of PbSe(110), with [1-210] along [1-10], in 26.7 Å² and 40 atoms; the film is strained by +3.3% and −2.7% in the plane and −1.1% along its normal", "values": {"valence_offset_eV": -0.33, "conduction_offset_eV": -0.12, "work_of_separation_J_per_m2": 0.39, "shortest_distance_across_A": 3.42, "interface_dipole_eV": -0.32, "alignment": "between types I and II, as the two conduction edges are nearly level"}, "standard_errors": {"valence_offset_eV": 0.2, "conduction_offset_eV": 0.2, "interface_dipole_eV": 0.2}, "definitions": {"valence_offset_eV": "The film's valence edge less the substrate's.", "conduction_offset_eV": "The film's conduction edge less the substrate's.", "work_of_separation_J_per_m2": "The energy to part the interface into two relaxed slabs, with the film still strained.", "shortest_distance_across_A": "The shortest distance between an atom of the substrate and one of the film.", "interface_dipole_eV": "How far joining raises the film's levels against the substrate's, from where a common vacuum level puts them.", "standard_errors": "Rough allowances for tied endings, a field in a slab, charge in r²SCAN's bands or a semimetal's gap on the k-mesh. They aren't statistical, and leave out the method's own error."}, "search": ["the learned potential PET-MAD, with D3's dispersion, relaxed 32 placings, and has a work of separation of 0.46 J/m² for this one", "PbSe ends, before relaxing and in one cell of its face, in PbSe, PbSe at 2.2 Å", "Te ends, before relaxing and in one cell of its face, in Te, Te at 1.0 Å, Te at 2.1 Å", "Te is chiral, and the search may have laid it in either hand"], "other_endings": [], "bonding": "shortest distance across 3.42 Å (Te–Pb, the film's atom first); contacts within 1.17 times their covalent radii and 0.7 Å of both atoms' shortest: none", "structure": {"cell_A": [[4.345, 0.0, 0.0], [0.0, 6.145, 0.0], [0.0, 0.0, 60.48]], "symbols": "Pb Se Pb Se Pb Se Pb Se Pb Se Pb Se Pb Se Pb Se Pb Se Pb Se Pb Se Te Te Te Te Te Te Te Te Te Te Te Te Te Te Te Te Te Te", "substrate_atoms": 22, "positions_from_the_learned_potential_A": [[0.0, 0.2, 7.61], [4.34, 2.99, 7.58], [2.17, 3.08, 9.52], [2.17, 6.14, 9.54], [0.0, 0.03, 11.93], [0.0, 3.04, 11.93], [2.17, 3.07, 14.01], [2.17, 0.0, 14.01], [0.0, 0.0, 16.18], [0.0, 3.07, 16.18], [2.17, 3.07, 18.36], [2.17, 0.0, 18.36], [0.0, 0.0, 20.53], [0.0, 3.07, 20.53], [2.17, 3.07, 22.7], [2.17, 0.0, 22.7], [0.02, 6.14, 24.87], [4.34, 3.07, 24.76], [2.16, 3.09, 27.2], [2.2, 0.03, 27.09], [0.09, 6.0, 29.16], [4.3, 3.16, 29.14], [0.14, 3.95, 52.9], [2.8, 1.9, 52.02], [0.18, 5.99, 50.93], [2.36, 3.85, 49.04], [0.64, 1.79, 48.06], [2.37, 5.88, 47.05], [0.2, 3.83, 45.22], [2.81, 1.79, 44.23], [0.2, 5.88, 43.22], [2.38, 3.83, 41.39], [0.64, 1.79, 40.4], [2.37, 5.88, 39.39], [0.2, 3.83, 37.57], [2.81, 1.79, 36.58], [0.19, 5.86, 35.55], [2.39, 3.63, 33.77], [0.65, 1.69, 32.73], [2.27, 5.73, 31.75]], "relaxed_positions_A": [[0.0, 0.2, 7.61], [4.34, 2.99, 7.58], [2.17, 3.08, 9.52], [2.17, 6.14, 9.54], [0.0, 0.03, 11.93], [0.0, 3.04, 11.93], [2.17, 3.07, 14.01], [2.17, 0.0, 14.01], [0.0, 0.0, 16.18], [0.0, 3.07, 16.18], [2.17, 3.07, 18.36], [2.17, 0.0, 18.36], [0.0, 0.0, 20.53], [0.0, 3.07, 20.53], [2.17, 3.07, 22.7], [2.17, 0.0, 22.7], [0.0, 6.1, 24.79], [4.32, 3.12, 24.82], [2.16, 3.09, 27.21], [2.2, 0.04, 27.09], [0.05, 6.03, 29.06], [4.3, 3.2, 29.2], [0.19, 3.87, 52.85], [2.85, 1.81, 51.97], [0.23, 5.91, 50.88], [2.41, 3.77, 48.99], [0.69, 1.7, 48.01], [2.42, 5.8, 46.99], [0.25, 3.75, 45.17], [2.86, 1.7, 44.18], [0.25, 5.8, 43.17], [2.43, 3.75, 41.34], [0.69, 1.7, 40.35], [2.42, 5.8, 39.34], [0.25, 3.75, 37.52], [2.86, 1.7, 36.53], [0.25, 5.79, 35.5], [2.4, 3.61, 33.76], [0.66, 1.62, 32.74], [2.32, 5.68, 31.76]], "largest_force_eV_per_A": 0.029}, "notes_on_the_results": {"warnings": ["Spin–orbit coupling may close or invert PbSe's gap, so its edges may be out by a few tenths of an eV.", "In r²SCAN's narrower gaps the two crystals' bands overlap, so charge that passes between them may make the offsets too small.", "The comparison with measurements had no search of the whole zone, and took every spin–orbit shift from r²SCAN, so it doesn't test how the edges of PbSe and Te are found here."]}, "run_times": ["structure search with the learned potential PET-MAD and D3 (40 atoms): 84 s on 16 vCPUs (AMD EPYC).", "r²SCAN+rVV10 potentials and edges of a bulk crystal in our DFT code, 2 runs (2 to 3 atoms): 4 s each on 16 vCPUs (AMD EPYC).", "HSE06 band edges of a bulk crystal in our DFT code, 2 runs (2 to 3 atoms): 6 to 7 s each on 16 vCPUs (AMD EPYC).", "r²SCAN+rVV10 relaxation of a slab in our DFT code, 3 runs (18 to 40 atoms): 42 to 164 s each on 16 vCPUs (AMD EPYC).", "r²SCAN+rVV10 single point of a slab in our DFT code, 3 runs (18 to 40 atoms): 14 to 59 s each on 16 vCPUs (AMD EPYC).", "HSE06 band edges of PbSe, at listed points and over the zone, in our DFT code (2 atoms): 9 s on 16 vCPUs (Intel Xeon).", "HSE06 band edges of PbSe over the zone, without and with spin–orbit coupling, each started from r²SCAN, in our DFT code (2 atoms): 41 s on 16 vCPUs (Intel Xeon).", "HSE06 band edges of Te, at listed points and over the zone, in our DFT code (3 atoms): 18 s on 16 vCPUs (AMD EPYC).", "HSE06 band edges of Te over the zone, without and with spin–orbit coupling, each started from r²SCAN, in our DFT code (3 atoms): 130 s on 16 vCPUs (Intel Xeon)."]}